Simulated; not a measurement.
{"formula": "Bi6MgO7(PO4)2", "space_group": "C2", "property": "Bader charges", "method": {"name": "r²SCAN, with Bader's analysis of the density", "program": "our DFT code", "known_error": "In our tests on over 100 crystals, our DFT code's and VASP's mean charges of an element differed by 0.01 e in the median, and by about 0.3 e at most, in perchlorates, where our DFT code's match a calculation with all the electrons."}, "notes": ["Sites are numbered by element in the order of the structure's list, and are given only where an element's atoms differ by 0.05 e or more.", "A Bader charge is not an oxidation state: in a salt it's usually smaller, and in an alloy it also counts how the atoms share the space.", "Our own script averages the atoms' charges, and gives any maximum of the density on a bond between two like atoms of a non-metal or metalloid to those atoms.", "The values leave out spin–orbit coupling.", "The remaining notes are on the crystal's structure and ground state.", "With spin–orbit coupling a gap in r²SCAN is usually too narrow, so it needn't be nearer the real one than the gap without."], "caution": "The crystal's structure or ground state is in some doubt; see the notes after the results.", "structure": {"cell": {"a": 15.386, "b": 5.468, "c": 16.961, "beta": 104.05}, "sites": [["Bi", "4c", 0.0273, 0, 0.7416], ["Bi", "4c", 0.0306, 0.4316, 0.407], ["Bi", "4c", 0.068, 0.433, 0.9214], ["Bi", "4c", 0.0977, 0.9321, 0.0868], ["Bi", "4c", 0.1474, 0.4662, 0.2397], ["Bi", "4c", 0.21, 0.9065, 0.3896], ["Mg", "4c", 0.1831, 0.4687, 0.7588], ["P", "4c", 0.1374, 0.8426, 0.5857], ["P", "4c", 0.2133, 0.959, 0.893], ["O", "2a", 0, 0.2075, 0], ["O", "2a", 0, 0.713, 0], ["O", "4c", 0.0213, 0.1712, 0.1601], ["O", "4c", 0.0371, 0.6647, 0.1598], ["O", "4c", 0.0403, 0.8199, 0.5969], ["O", "4c", 0.0623, 0.363, 0.7053], ["O", "4c", 0.0957, 0.1501, 0.3394], ["O", "4c", 0.1031, 0.6349, 0.3404], ["O", "4c", 0.1486, 0.6929, 0.5117], ["O", "4c", 0.1611, 0.1106, 0.5778], ["O", "4c", 0.1718, 0.9642, 0.9659], ["O", "4c", 0.1695, 0.1724, 0.835], ["O", "4c", 0.1836, 0.4923, 0.0872], ["O", "4c", 0.189, 0.7166, 0.8448], ["O", "4c", 0.2081, 0.83, 0.262], ["O", "4c", 0.2003, 0.7231, 0.6633]], "relaxed_in": "r²SCAN", "starting_structure": "a guess, made by putting other elements into another crystal's structure, and relaxing or resizing it with learned potentials"}, "values": {"mean_charges_e": {"Bi": 1.98, "Mg": 1.77, "P": 3.85, "O": -1.42}, "charges_of_unlike_sites_e": {"Bi1": 1.97, "Bi2": 1.95, "Bi3": 2.01, "Bi4": 2.0, "Bi5": 1.96, "Bi6": 2.02, "O1": -1.24, "O2": -1.23, "O3": -1.25, "O4": -1.24, "O5": -1.51, "O6": -1.33, "O7": -1.26, "O8": -1.22, "O9": -1.55, "O10": -1.56, "O11": -1.56, "O12": -1.58, "O13": -1.54, "O14": -1.62, "O15": -1.34, "O16": -1.58}, "mean_basin_volumes_Å3": {"Bi": 19.2, "Mg": 4.9, "P": 2.9, "O": 14.7}}, "ground_state": {"method": "r²SCAN", "program": "our DFT code", "energy_above_hull_meV_per_atom": 0, "magnetic_order": "none"}, "notes_on_the_results": {"notes": ["The remaining notes are on the crystal's structure and ground state.", "The ground state's band edges weren't searched for again with spin–orbit coupling, so its gap with that may be too wide.", "Without spin–orbit coupling, a wide gap in r²SCAN of an oxide of Bi is typically within about 10% of the measured edge of absorption."]}, "run_times": {"this_property": ["Our DFT code, r²SCAN single point with Bader charges (48 atoms, 80 k-points): 80 s on 16 vCPUs (AMD EPYC)."]}}